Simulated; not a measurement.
{"property": "how strain changes a point defect's energies", "host": "monoclinic ZrO2", "formula": "ZrO2", "defect": "C on a site of O paired with Sc on a site of Zr", "symbol": "C_O–Sc_Zr", "method": "Plane-wave PAW DFT, in a supercell of 144 sites with one k-point away from Γ, Gaussian smearing of 0.01 eV and no symmetry, at 0 K and without vibrations, dispersion or spin–orbit coupling. Each charge starts from its own lowest site, structure and spin, which a search of many sites, rebonded shapes and random moves had found in r²SCAN and HSE06, without strain and with an older build. HSE06 relaxed the atoms to 0.005 eV/Å without strain, and to 0.01 at each strain of the series. DD-r²SCAN and r²SCAN each moved the atoms again, without strain. Each method has its own lattice and elastic constants, and its cutoff's middle is 510 eV in HSE06, 570 eV in DD-r²SCAN and 570 eV in r²SCAN. DD-r²SCAN is a dielectric-dependent global hybrid on r²SCAN, whose 20.6% of exact exchange is the inverse of r²SCAN's optical permittivity. Each relaxed cell was searched for lower electronic states, with an open shell's net spin held. A strained one starts from the unstrained structure and magnetic order, so another form may come lower under strain. Dipoles come from the stress less the perfect supercell's, averaged over the defect's own symmetry. Charged formation energies have Kumagai and Oba's correction, with r²SCAN's static permittivity and its slope in the strain. Their dipoles take the band edge's own slope, in place of the program's estimated offset.", "known_error": "Against measurements, and as a share of their mean size, HSE06 missed the volumes of 12 dopants in Si, Ge, GaAs and diamond by 20% on average, the pressure shifts of 16 levels in Si, Ge, GaAs and InP by 19%, and the traceless dipoles of 6 defects in Si and diamond by 26%, with every clear sign right. Most of those levels' shifts are largely the band's own. No other host was checked, and so no oxide or nitride.", "definitions": "Strain and stress are positive in tension. The conventional cell's a lies along x and its b in the plane of x and y, and tensors are listed as xx, yy, zz, yz, xz and xy. The elastic dipole is minus the formation energy's slope in the strain, with the atoms' chemical potentials fixed. The relaxation volume is that energy's slope in the pressure, where 1 Å³ is 6.24 meV/GPa. It's the crystal's change of volume at a fixed number of sites. An atom's listed neighbours are only its nearest, and may leave out bonds that are over about a tenth longer. A charged defect's values depend on where its electrons go, and have the Fermi level tied to the valence band's top unless they name the conduction band. Where a strain splits either edge, dipoles and slopes take its mean, while the series takes the highest valence state and the lowest conduction one. Under biaxial strain the crystal is a film on the named plane with a free face, and under uniaxial stress a bar along the named direction with free sides, both by linear elasticity. The values hold only for the printed form and its copies under the host's symmetry. Any form on an unlike site or along an unlike bond wasn't strained, though it can lie close in energy and have slopes of the other sign.", "notes": ["At the charge -3: In the search this pair lay above its separated parts at every Fermi level, so it isn't bound, and would last only while they can't move.", "By the search it can also take the charge +3 and +5, at which it wasn't strained.", "All the methods share a supercell and k-point that needn't have the host's symmetry. Where an unpaired electron has nearly equal orbitals to choose from, that can pick one or turn the dipole."], "host_crystal": {"space_group": "P2_1/c", "a_b_c_Å": {"HSE06": [5.15, 5.197, 5.323], "DD-r²SCAN": [5.135, 5.199, 5.305], "r²SCAN": [5.153, 5.225, 5.33]}, "β_in_HSE06_degrees": 99.6, "volume_per_atom_Å3": {"HSE06": 11.71, "DD-r²SCAN": 11.65, "r²SCAN": 11.8}, "bulk_modulus_GPa": {"HSE06": 203, "DD-r²SCAN": 185, "r²SCAN": 176}, "elastic_constants_in_HSE06_GPa": {"C11": 344, "C12": 177, "C13": 107, "C15": 45, "C22": 393, "C23": 170, "C25": -6, "C33": 293, "C35": 1, "C44": 87, "C46": -10, "C55": 92, "C66": 130}, "band_gap_eV": {"HSE06": 5.3, "DD-r²SCAN": 6.02, "r²SCAN": 4.15}, "gap_under_pressure_meV_per_GPa": {"HSE06": -3.6, "DD-r²SCAN": 1.9, "r²SCAN": 0.8}, "dipole_to_add_per_unit_charge_for_the_conduction_band_in_HSE06_eV": [0.1, 3.7, -3.5, 0.0, -2.1, 0.0]}, "states": [{"charge": 1, "net_spin_μB": 2, "structure_in_HSE06": {"point_group_within_0.04_Å": "1", "in_words": "One Sc has 6 O at 2.02 to 2.22 Å and 1 C at 2.36 Å, and lies 0.28 Å from a site of Zr, which in the perfect crystal has 7 neighbours at a mean 2.15 Å. One C lies between the sites, with 1 O at 1.31 Å, 1 Sc at 2.36 Å and 1 Zr at 2.37 Å. A site of O, which in the perfect crystal has 3 neighbours at a mean 2.08 Å, is empty, with 2 Zr at 2.12 to 2.14 Å and 1 Sc at 2.32 Å from its middle. The host's other largest moves are O by 0.64 Å. The largest moments, in μB, are 0.95 on C, 0.30 on O, 0.15 on Zr and 0.14 on Zr.", "nearest_atoms_Å": ["Sc 0.72 -0.80 1.07", "C -0.56 0.75 -0.17", "O -0.62 0.90 1.13", "O 1.30 -2.13 2.48", "O 1.71 -2.15 -0.18", "O -1.10 -1.71 0.68", "Zr -1.96 -1.04 -1.13", "Zr 1.08 1.65 -1.61", "O 2.10 0.51 0.00", "O 1.59 0.47 2.68"]}, "Bader_charges_and_volumes_in_HSE06": "Sc +2.13 e and 8.5 Å³; C -0.01 e and 11.8 Å³; the perfect host's O -1.36 e and 12.7 Å³; the perfect host's Zr +2.73 e and 9.8 Å³", "elastic_dipole_eV": {"HSE06": [4.9, 0.8, 3.5, -1.3, 2.8, -1.5], "DD-r²SCAN": [5.6, 0.2, 4.1, -1.6, 2.4, -1.5], "r²SCAN": [5.5, 0.6, 4.1, -1.5, 2.2, -1.6]}, "relaxation_volume_Å3": {"HSE06": 2.5, "DD-r²SCAN": 3.5, "r²SCAN": 3.6}, "relaxation_volume_with_the_Fermi_level_at_the_conduction_band_Å3": {"HSE06": 1.9, "DD-r²SCAN": 3.8, "r²SCAN": 3.7}, "slopes_of_the_formation_energy": {"meV_per_%_of_biaxial_strain": {"(0 0 1)": {"HSE06": -11, "DD-r²SCAN": -9, "r²SCAN": -12}}, "meV_per_%_of_strain_under_uniaxial_stress": {"[1 0 0]": {"HSE06": -27, "DD-r²SCAN": -41, "r²SCAN": -37}}}}, {"charge": -3, "net_spin_μB": 0, "structure_in_HSE06": {"point_group_within_0.1_Å": "1", "in_words": "One Sc has 6 O at 2.10 to 2.36 Å and 1 C at 2.18 Å, and lies on a site of Zr, which in the perfect crystal has 7 neighbours at a mean 2.15 Å. One C has 3 Zr at 2.08 to 2.13 Å and 1 Sc at 2.18 Å, and lies on a site of O, which in the perfect crystal has 4 neighbours at a mean 2.21 Å.", "nearest_atoms_Å": ["C -0.53 0.76 0.57", "Sc 0.54 -0.76 -0.57", "Zr 0.09 2.18 1.96", "O 2.36 0.27 -0.33", "Zr -2.03 -0.33 1.52", "Zr -1.60 1.73 -0.99", "O 1.77 -2.35 -1.37", "O 1.39 -1.56 1.28", "O -0.07 0.67 -2.14", "O -1.03 -2.01 0.40", "O -0.61 -1.90 -2.29"]}, "Bader_charges_and_volumes_in_HSE06": "Sc +2.10 e and 8.5 Å³; C -1.86 e and 15.3 Å³", "elastic_dipole_eV": {"HSE06": [19.2, 7.2, 3.6, 1.2, -1.0, -0.4], "DD-r²SCAN": [22.0, 6.9, 8.9, 1.2, -1.7, -0.5], "r²SCAN": [20.5, 6.2, 7.9, 1.1, -1.5, -0.5]}, "relaxation_volume_Å3": {"HSE06": 8.3, "DD-r²SCAN": 13.0, "r²SCAN": 12.5}, "relaxation_volume_with_the_Fermi_level_at_the_conduction_band_Å3": {"HSE06": 10.1, "DD-r²SCAN": 12.1, "r²SCAN": 12.1}, "slopes_of_the_formation_energy": {"meV_per_%_of_biaxial_strain": {"(0 0 1)": {"HSE06": -234, "DD-r²SCAN": -204, "r²SCAN": -193}}, "meV_per_%_of_strain_under_uniaxial_stress": {"[1 0 0]": {"HSE06": -164, "DD-r²SCAN": -196, "r²SCAN": -183}}}}], "levels": [{"transition": "(+1/-3)", "notes": ["These charges' lowest forms are different centres, on unlike sites, along unlike axes or with their parts exchanged. So this level and its shifts hold only if the defect can move from one to the other."], "above_the_valence_band_eV": {"HSE06": 3.36, "DD-r²SCAN": 3.76, "r²SCAN": 2.58}, "growth_of_its_distance_from_the_valence_band_meV_per_GPa": {"HSE06": 9, "DD-r²SCAN": 15, "r²SCAN": 14}, "growth_of_its_distance_from_the_conduction_band_meV_per_GPa": {"HSE06": -13, "DD-r²SCAN": -13, "r²SCAN": -13}}], "agreement_of_the_methods": "Each of the defect's volumes and slopes has 3 methods. Of the 10 that aren't close to zero, they agree on every sign, and their range is a median 30% of the largest size. They agree on the order of the charges' volumes.", "series_in_HSE06": {"hydrostatic_pressure": {"volume_change_%": [-1.5, 0.0, 1.5], "pressure_GPa": [2.91, 0.0, -3.05], "band_gap_eV": [5.294, 5.296, 5.311], "charge_+1": {"change_in_formation_energy_meV": [56, 0, -48], "the_same_at_the_conduction_band_meV": [54, 0, -34], "mean_distance_from_Sc_to_its_6_nearest_O_Å": [2.118, 2.129, 2.141], "mean_distance_from_C_to_its_1_nearest_O_Å": [1.309, 1.307, 1.306]}, "charge_-3": {"change_in_formation_energy_meV": [199, 0, -138], "mean_distance_from_Sc_to_its_5_nearest_O_Å": [2.17, 2.178, 2.187], "mean_distance_from_C_to_its_3_nearest_Zr_Å": [2.09, 2.097, 2.105]}, "(+1/-3)_between_different_centres_above_the_valence_band_eV": [3.391, 3.356, 3.333]}, "biaxial_strain_on_(0 0 1)": {"strain_%": [-2.0, -1.0, 0.0, 1.0, 2.0], "stress_GPa": [-8.19, -4.09, 0.0, 3.97, 7.74], "volume_change_per_unit_strain": 1.05, "band_gap_eV": [5.553, 5.396, 5.296, 5.226, 5.17], "rise_of_the_valence_top_beyond_its_mean_slope_meV": [-42, -12, 0, -10, -36], "charge_+1": {"change_in_formation_energy_meV": [-35, -7, 0, -25, -78], "the_same_at_the_conduction_band_meV": [222, 92, 0, -96, -204], "mean_distance_from_Sc_to_its_6_nearest_O_Å": [2.106, 2.117, 2.129, 2.141, 2.154], "mean_distance_from_C_to_its_1_nearest_O_Å": [1.306, 1.307, 1.307, 1.308, 1.308]}, "charge_-3": {"change_in_formation_energy_meV": [564, 262, 0, -213, -387], "mean_distance_from_Sc_to_its_5_nearest_O_Å": [2.15, 2.164, 2.178, 2.192, 2.205], "mean_distance_from_C_to_its_3_nearest_Zr_Å": [2.09, 2.094, 2.097, 2.101, 2.104]}, "(+1/-3)_between_different_centres_above_the_valence_band_eV": [3.505, 3.423, 3.356, 3.309, 3.278]}, "uniaxial_stress_along_[1 0 0]": {"strain_%": [-1.0, 0.0, 1.0], "stress_GPa": [-2.3, 0.0, 2.43], "volume_change_per_unit_strain": 0.47, "band_gap_eV": [5.296, 5.296, 5.285], "charge_+1": {"change_in_formation_energy_meV": [31, 0, -26], "the_same_at_the_conduction_band_meV": [31, 0, -37], "mean_distance_from_Sc_to_its_6_nearest_O_Å": [2.125, 2.129, 2.133], "mean_distance_from_C_to_its_1_nearest_O_Å": [1.307, 1.307, 1.308]}, "charge_-3": {"change_in_formation_energy_meV": [171, 0, -161], "mean_distance_from_Sc_to_its_5_nearest_O_Å": [2.175, 2.178, 2.182], "mean_distance_from_C_to_its_3_nearest_Zr_Å": [2.096, 2.097, 2.098]}, "(+1/-3)_between_different_centres_above_the_valence_band_eV": [3.391, 3.356, 3.322]}}, "run_times": ["HSE06 relaxation and search for lower states of the perfect supercell, in the DFT code (144 atoms): 37 s on one H200.", "HSE06 relaxation and search for lower states, in the DFT code, 2 runs (144 atoms): 34 to 36 s each on one H100.", "HSE06 relaxations and searches for lower states under strain of the perfect supercell, in the DFT code, 2 runs (144 atoms): 54 to 107 s each on one H100.", "HSE06 relaxations and searches for lower states under strain of the perfect supercell, in the DFT code (144 atoms): 51 s on one H200.", "HSE06 relaxations and searches for lower states under strain, in the DFT code, 2 runs (144 atoms): 201 to 243 s each on one H100.", "DD-r²SCAN relaxation and search for lower states of the perfect supercell, in the DFT code (144 atoms): 49 s on one H200.", "DD-r²SCAN relaxation and search for lower states, in the DFT code, 2 runs (144 atoms): 43 to 70 s each on one H100.", "r²SCAN relaxation and search for lower states of the perfect supercell, in the DFT code (144 atoms): 147 s on 8 vCPUs (AMD EPYC).", "r²SCAN relaxation and search for lower states, in the DFT code, 2 runs (144 atoms): 308 to 449 s each on 8 vCPUs (AMD EPYC 9755)."]}